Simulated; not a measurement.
{"material": "Fd-3m YRh₂(110) on P-4m2 HgCdTe₂(112) [zincblende (110)]", "family": "metals on semiconductors and insulators", "design": {"substrate": "HgCdTe2", "film": "YRh2", "fit": 1}, "method": "One abrupt interface between two stoichiometric slabs in vacuum, at 0 K, with the film strained to the substrate. Indices are on the axes of each space group's standard setting. Each crystal was relaxed beforehand in r²SCAN+rVV10 in VASP. The learned potential PET-MAD ranked its faces and endings, and with D3 chose the arrangement, and but for magnetic metals and some other magnets set the film's thinning and inner displacements and each slab's far face, which DFT holds as they are. r²SCAN+rVV10 in our DFT code (PAW, 480 eV, dipole correction) relaxed up to 6 Å on each side of the interface, and the same atoms of each slab alone, for up to three pairs of endings. The values are those of the pair with the highest work of separation less the cost of its two cuts, which is the potential's less what the bare slabs gain in DFT. Band edges are those of the unstrained bulk crystals in HSE06, plus any spin–orbit shift from r²SCAN in VASP, lined up by the atoms' potentials in each slab's middle, and followed to the interface along any field there.", "check_against_measurements": {"summary": "The barriers were compared with published measurements on 249 pairs, whatever face was measured and with a pair's two barriers related by its measured gap, and were 0.45 eV off for electrons and 0.53 for holes (root mean square), with the largest misses on wide gaps. Their differences between two substrates under one metal beat predicting none, though for electrons only narrowly without the gaps of over 5 eV, but those between two metals on one substrate didn't: they were 0.44 eV off against 0.38, though 70% of those measured at 0.2 eV or more had the right sign. The works were compared with those of 62 pairs, mostly from liquid drops on ceramics or glass and then raised by 28% (the median by which the solid metals' calculated surface energies exceed their liquids' measured surface tensions), and were 0.76 J/m² too high on average, most of all on nitrides, SiC and diamond, and their differences were worse than predicting none (1.04 against 0.54 J/m²). The dipole is unchecked. Where two metals' barriers were calculated to differ by 0.65 eV or more, the measured difference was typically a third of that, so a ranking of metals is the calculation's, and may not hold in real contacts. The 25 electron barriers that were calculated at 0.6 eV or less, with 1.5 eV or more for holes, were 0.5 eV too low on average. About a fifth of the library was added after this comparison: most of its magnets, ordered alloys and semimetals, every crystal of over 24 atoms, and those with Pr, Nd or a noble gas. Eleven electron barriers with those metals, seven of them Cr's, were then 0.77 eV off, or 0.43 without Cr on BN, which was 2.2 eV too low. Three more were stopped unfinished.", "properties": {"electron barrier": {"bar": "missed, with an error in a change of substrate of 0.63 eV, against a bar of 0.40 and 1.31 for predicting no change", "least_change_taken_as_resolved": "0.65 eV"}, "hole barrier": {"bar": "missed, with an error in a change of substrate of 0.80 eV, against a bar of 0.40 and 1.71 for predicting no change", "least_change_taken_as_resolved": "0.8 eV"}}, "failed": {"a barrier's change between two metals on one substrate": "an error of 0.44 eV, against a bar of 0.40 and 0.38 for predicting no change", "work of separation": "an error in a change of 1.04 J/m², against a bar of 0.45 and 0.54 for predicting no change"}}, "known_limit": "Against measurements of liquid metals on crystals with a gap, this method's works of separation did worse than predicting no change. They are those of ideal, clean faces, and can be many times the measured ones, above all on diamond, SiC and nitrides.", "warnings": ["Spin–orbit coupling may close or invert HgCdTe₂'s gap, which these edges don't allow for, so they may be out by a few tenths of an eV.", "HgCdTe₂ is a small ordered cell, which stands for a crystal whose mixed atoms are usually disordered. Its gap and band edges may differ from a random one's by a few tenths of an eV.", "Nothing tests how far the two crystals would react in time, or whether this interface could be grown. Other faces, endings or oxygen contents can give very different values."], "caution": "Some of these results are doubtful; see the notes after them.", "substrate": {"formula": "HgCdTe2", "space_group": "P-4m2", "lattice_lengths_A": [4.609, 4.609, 6.555], "face": "(112)", "cells_in_the_ending": 1, "outer_planes_before_relaxing": "HgCdTe₂, HgCdTe₂ at 2.3 Å", "on_the_relaxed_bare_face": "each element's outermost atom lies at a depth of 0.0 Å for Te, 0.8 Å for Hg and 0.9 Å for Cd", "hse06_gap_eV": 0.43, "r2scan_rvv10_gap_without_spin_orbit_coupling_eV": 0.29, "spin_orbit_coupling_included": true, "bare_ionisation_energy_eV": 5.16, "bare_electron_affinity_eV": 4.72}, "film": {"formula": "YRh2", "space_group": "Fd-3m", "lattice_lengths_A": [7.482, 7.482, 7.482], "face": "(110)", "cells_in_the_ending": 1, "outer_planes_before_relaxing": "Rh₂, Y₂Rh₂ at 1.3 Å, Rh₂ at 2.6 Å", "on_the_relaxed_bare_face": "each element's outermost atom lies at a depth of 0.0 Å for Rh and 0.9 Å for Y", "note": "The lattice lengths are the unstrained crystal's, and the bare levels the strained film's.", "bare_work_function_eV": 4.19}, "fit": "3 cells of YRh₂(110) on 2 of HgCdTe₂(112), with [1-1-2] along [11-1], in 120.5 Å² and 170 atoms; the film is strained by +0.9% and +0.6% in the plane and −0.6% along its normal", "values": {"electron_barrier_eV": -0.2, "hole_barrier_eV": 0.63, "work_of_separation_J_per_m2": 1.95, "shortest_distance_across_A": 2.62, "interface_dipole_eV": -0.34}, "standard_errors": {"electron_barrier_eV": 0.2, "hole_barrier_eV": 0.2, "interface_dipole_eV": 0.2}, "definitions": {"electron_barrier_eV": "The substrate's conduction edge less the Fermi level.", "hole_barrier_eV": "The Fermi level less the substrate's valence edge.", "work_of_separation_J_per_m2": "The energy to part the interface into two relaxed slabs, with the film still strained.", "shortest_distance_across_A": "The shortest distance between an atom of the substrate and one of the film.", "interface_dipole_eV": "How far joining raises the film's levels against the substrate's, from where a common vacuum level puts them.", "standard_errors": "Rough allowances for tied endings, a field in a slab, charge in r²SCAN's bands or a semimetal's gap on the k-mesh. They aren't statistical, and leave out the method's own error."}, "search": ["the learned potential PET-MAD, with D3's dispersion, relaxed 64 placings of 3 pairs of endings, and has a work of separation of 1.99 J/m² for this one", "HgCdTe₂ ends, before relaxing and in one cell of its face, in HgCdTe₂, HgCdTe₂ at 2.3 Å", "YRh₂ ends, before relaxing and in one cell of its face, in Rh₂, Y₂Rh₂ at 1.3 Å, Rh₂ at 2.6 Å", "HgCdTe₂'s indices are on its ordered cell's axes, and its (112) is the (110) face of its parent zincblende"], "other_endings": ["in the same DFT with YRh₂ ending in Y₂Rh₂, Rh₂ at 1.3 Å, Y₂Rh₂ at 2.6 Å, which ranks 0.20 J/m² behind: electron barrier −0.44 eV, hole barrier 0.87 eV, dipole −0.69 eV and work of separation 1.75 J/m², with a bare work function of 3.59 eV for YRh₂ and Rh–Te nearest across (its joined cell's furthest atom, of Hg, moved 4.18 Å; less sure, for charge in r²SCAN's own bands, a negative barrier and a rearranged joined cell)", "in the same DFT with YRh₂ ending in Rh, Y₂Rh₂ at 1.3 Å, Rh₂ at 2.6 Å (the cut goes through a plane of Rh₂, and leaves it partly filled, with Rh), which ranks 0.33 J/m² behind: electron barrier −0.37 eV, hole barrier 0.80 eV, dipole −0.34 eV and work of separation 1.60 J/m², with a bare work function of 4.01 eV for YRh₂ and Rh–Hg nearest across (its joined cell's furthest atom, of Te, moved 1.21 Å; less sure, for charge in r²SCAN's own bands, a negative barrier and a rearranged joined cell)"], "bonding": "shortest distance across 2.62 Å (Rh–Te, the film's atom first); contacts within 1.17 times their covalent radii and 0.7 Å of both atoms' shortest: Rh–Te 8.3 per nm² at 2.62–2.75 Å, Rh–Hg 5.0 per nm² at 2.66–2.95 Å, Rh–Cd 5.0 per nm² at 2.72–2.95 Å, Y–Te 3.3 per nm² at 3.05–3.28 Å, Y–Hg 2.5 per nm² at 3.08–3.28 Å, Y–Cd 2.5 per nm² at 3.19–3.27 Å", "structure": {"cell_A": [[0.0, 9.244, 0.0], [-13.036, 0.0, 0.0], [0.0, 0.0, 48.0]], "symbols": "Te Hg Cd Te Te Hg Cd Te Te Hg Cd Te Te Hg Cd Te Te Hg Cd Te Te Hg Cd Te Te Hg Cd Te Te Hg Cd Te Te Hg Cd Te Te Hg Cd Te Te Hg Cd Te Te Hg Cd Te Te Hg Cd Te Te Hg Cd Te Te Hg Cd Te Te Hg Cd Te Te Hg Cd Te Te Hg Cd Te Te Hg Cd Te Te Hg Cd Te Y Y Rh Rh Rh Rh Y Y Rh Rh Rh Rh Y Y Rh Rh Rh Rh Y Y Rh Rh Rh Rh Y Y Rh Rh Rh Rh Y Y Rh Rh Rh Rh Y Y Rh Rh Rh Rh Y Y Rh Rh Rh Rh Y Y Rh Rh Rh Rh Y Y Rh Rh Rh Rh Y Y Rh Rh Rh Rh Y Y Rh Rh Rh Rh Y Y Rh Rh Rh Rh Y Y Rh Rh Rh Rh Y Y Rh Rh Rh Rh", "substrate_atoms": 80, "positions_from_the_learned_potential_A": [[-1.75, 6.88, 6.87], [-6.97, 9.22, 7.69], [-6.96, 4.57, 7.71], [-1.79, 2.28, 6.91], [-4.81, 4.58, 9.47], [-3.11, 6.88, 9.31], [-3.2, 2.25, 9.35], [-4.84, 9.18, 9.46], [-1.63, 2.23, 11.73], [-6.52, 4.54, 11.74], [-6.52, 9.17, 11.74], [-1.63, 6.86, 11.74], [-4.89, 9.17, 14.04], [-3.26, 2.25, 14.05], [-3.26, 6.87, 14.05], [-4.89, 4.56, 14.05], [-1.63, 6.88, 16.35], [-6.52, 9.19, 16.36], [-6.52, 4.57, 16.36], [-1.63, 2.26, 16.36], [-4.89, 4.58, 18.66], [-3.26, 6.89, 18.67], [-3.26, 2.27, 18.67], [-4.89, 9.21, 18.67], [-1.63, 2.28, 20.98], [-6.52, 4.6, 20.98], [-6.52, 9.22, 20.98], [-1.63, 6.91, 20.99], [-4.89, 9.23, 23.29], [-3.26, 2.3, 23.29], [-3.26, 6.92, 23.29], [-4.89, 4.61, 23.3], [-1.52, 7.03, 25.48], [-6.74, 9.12, 25.36], [-6.43, 4.64, 25.64], [-1.65, 2.17, 25.67], [-5.12, 3.99, 28.19], [-2.78, 7.23, 27.94], [-1.95, 2.59, 28.42], [-5.34, 9.09, 27.99], [-8.26, 6.88, 6.87], [-0.45, 9.22, 7.69], [-0.44, 4.57, 7.71], [-8.31, 2.28, 6.91], [-11.33, 4.58, 9.47], [-9.63, 6.88, 9.31], [-9.72, 2.25, 9.35], [-11.36, 9.18, 9.46], [-8.15, 2.23, 11.73], [-13.04, 4.54, 11.74], [-13.04, 9.17, 11.74], [-8.15, 6.86, 11.74], [-11.41, 9.17, 14.04], [-9.78, 2.25, 14.05], [-9.78, 6.87, 14.05], [-11.41, 4.56, 14.05], [-8.15, 6.88, 16.35], [-13.04, 9.19, 16.36], [-13.04, 4.57, 16.36], [-8.15, 2.26, 16.36], [-11.41, 4.58, 18.66], [-9.78, 6.89, 18.67], [-9.78, 2.27, 18.67], [-11.41, 9.21, 18.67], [-8.15, 2.28, 20.98], [-13.04, 4.6, 20.98], [-13.04, 9.22, 20.98], [-8.15, 6.91, 20.99], [-11.41, 9.23, 23.29], [-9.78, 2.3, 23.29], [-9.78, 6.92, 23.29], [-11.41, 4.61, 23.3], [-8.25, 6.81, 25.7], [-12.76, 0.07, 25.78], [-0.22, 4.55, 25.36], [-8.12, 2.33, 25.55], [-12.06, 4.47, 28.05], [-8.7, 6.06, 28.45], [-9.47, 2.84, 27.89], [-11.17, 9.01, 28.17], [-10.05, 4.48, 41.13], [-0.43, 4.27, 41.13], [-11.76, 9.0, 41.04], [-9.59, 7.45, 41.04], [-11.8, 6.64, 40.04], [-7.39, 8.28, 40.04], [-10.15, 8.97, 38.56], [-9.03, 5.95, 38.56], [-11.76, 4.38, 38.67], [-0.9, 5.91, 38.66], [-7.42, 8.23, 37.38], [-11.77, 6.69, 37.39], [-10.14, 4.38, 36.02], [-0.36, 4.39, 36.02], [-11.77, 9.0, 36.02], [-9.6, 7.46, 36.02], [-11.77, 6.69, 34.7], [-7.42, 8.23, 34.7], [-10.14, 9.02, 33.37], [-9.05, 5.93, 33.39], [-11.77, 4.38, 33.36], [-0.9, 5.94, 33.38], [-7.39, 8.29, 32.09], [-11.81, 6.72, 32.07], [-10.13, 4.4, 30.7], [-0.44, 4.34, 30.76], [-11.75, 9.03, 30.72], [-9.56, 7.47, 30.84], [-11.71, 6.64, 29.46], [-7.3, 8.29, 29.54], [-1.36, 7.56, 41.13], [-4.78, 7.35, 41.13], [-3.07, 2.84, 41.04], [-0.9, 1.29, 41.04], [-3.11, 0.47, 40.04], [-11.73, 2.12, 40.04], [-1.46, 2.81, 38.56], [-0.34, 9.03, 38.56], [-3.07, 7.46, 38.67], [-5.25, 8.99, 38.66], [-11.77, 2.07, 37.38], [-3.08, 0.53, 37.39], [-1.45, 7.46, 36.02], [-4.71, 7.47, 36.02], [-3.08, 2.84, 36.02], [-0.9, 1.3, 36.02], [-3.08, 0.53, 34.7], [-11.77, 2.07, 34.7], [-1.46, 2.82, 33.4], [-0.37, 9.0, 33.4], [-3.08, 7.45, 33.37], [-5.24, 9.01, 33.36], [-11.75, 2.08, 32.05], [-3.06, 0.45, 32.08], [-1.28, 7.57, 30.59], [-4.74, 7.33, 30.58], [-3.09, 2.79, 30.92], [-0.92, 1.29, 30.77], [-3.17, 0.35, 29.52], [-11.76, 2.14, 29.4], [-5.71, 1.4, 41.13], [-9.12, 1.19, 41.13], [-7.41, 5.92, 41.04], [-5.25, 4.37, 41.04], [-7.45, 3.56, 40.04], [-3.04, 5.2, 40.04], [-5.81, 5.89, 38.56], [-4.69, 2.86, 38.56], [-7.41, 1.3, 38.67], [-9.59, 2.83, 38.66], [-3.08, 5.15, 37.38], [-7.42, 3.61, 37.39], [-5.8, 1.29, 36.02], [-9.05, 1.31, 36.02], [-7.43, 5.92, 36.02], [-5.25, 4.38, 36.02], [-7.42, 3.61, 34.7], [-3.08, 5.15, 34.7], [-5.78, 5.95, 33.41], [-4.73, 2.83, 33.41], [-7.42, 1.3, 33.36], [-9.6, 2.82, 33.36], [-3.04, 5.18, 32.08], [-7.45, 3.56, 32.08], [-5.72, 1.45, 30.57], [-9.09, 1.17, 30.58], [-7.42, 5.94, 30.94], [-5.24, 4.38, 30.88], [-7.45, 3.68, 29.49], [-3.07, 5.08, 29.51]], "relaxed_positions_A": [[-1.75, 6.88, 6.87], [-6.97, 9.22, 7.69], [-6.96, 4.57, 7.71], [-1.79, 2.28, 6.91], [-4.81, 4.58, 9.47], [-3.11, 6.88, 9.31], [-3.2, 2.25, 9.35], [-4.84, 9.18, 9.46], [-1.63, 2.23, 11.73], [-6.52, 4.54, 11.74], [-6.52, 9.17, 11.74], [-1.63, 6.86, 11.74], [-4.89, 9.17, 14.04], [-3.26, 2.25, 14.05], [-3.26, 6.87, 14.05], [-4.89, 4.56, 14.05], [-1.63, 6.88, 16.35], [-6.52, 9.19, 16.36], [-6.52, 4.57, 16.36], [-1.63, 2.26, 16.36], [-4.89, 4.58, 18.66], [-3.26, 6.89, 18.67], [-3.26, 2.27, 18.67], [-4.89, 9.21, 18.67], [-1.63, 2.28, 20.98], [-6.52, 4.6, 20.98], [-6.52, 9.22, 20.98], [-1.63, 6.91, 20.99], [-4.89, 9.23, 23.29], [-3.26, 2.3, 23.29], [-3.26, 6.92, 23.29], [-4.89, 4.61, 23.3], [-1.48, 7.1, 25.43], [-6.77, 9.24, 25.36], [-6.41, 4.81, 25.69], [-1.65, 2.19, 25.66], [-5.12, 4.0, 28.18], [-2.78, 7.14, 27.9], [-1.94, 2.55, 28.42], [-5.32, 9.01, 27.94], [-8.26, 6.88, 6.87], [-0.45, 9.22, 7.69], [-0.44, 4.57, 7.71], [-8.31, 2.28, 6.91], [-11.33, 4.58, 9.47], [-9.63, 6.88, 9.31], [-9.72, 2.25, 9.35], [-11.36, 9.18, 9.46], [-8.15, 2.23, 11.73], [-13.04, 4.54, 11.74], [-13.04, 9.17, 11.74], [-8.15, 6.86, 11.74], [-11.41, 9.17, 14.04], [-9.78, 2.25, 14.05], [-9.78, 6.87, 14.05], [-11.41, 4.56, 14.05], [-8.15, 6.88, 16.35], [-13.04, 9.19, 16.36], [-13.04, 4.57, 16.36], [-8.15, 2.26, 16.36], [-11.41, 4.58, 18.66], [-9.78, 6.89, 18.67], [-9.78, 2.27, 18.67], [-11.41, 9.21, 18.67], [-8.15, 2.28, 20.98], [-13.04, 4.6, 20.98], [-13.04, 9.22, 20.98], [-8.15, 6.91, 20.99], [-11.41, 9.23, 23.29], [-9.78, 2.3, 23.29], [-9.78, 6.92, 23.29], [-11.41, 4.61, 23.3], [-8.28, 6.92, 25.69], [-12.67, 0.16, 25.9], [-0.26, 4.59, 25.36], [-8.1, 2.46, 25.5], [-12.07, 4.46, 28.02], [-8.63, 5.99, 28.42], [-9.47, 2.85, 27.88], [-11.05, 8.98, 28.22], [-10.04, 4.45, 41.12], [-0.42, 4.24, 41.12], [-11.75, 8.97, 41.03], [-9.58, 7.42, 41.03], [-11.79, 6.61, 40.03], [-7.37, 8.25, 40.03], [-10.14, 8.95, 38.55], [-9.02, 5.92, 38.55], [-11.75, 4.35, 38.66], [-0.89, 5.88, 38.65], [-7.41, 8.2, 37.37], [-11.75, 6.66, 37.38], [-10.13, 4.35, 36.01], [-0.35, 4.36, 36.01], [-11.76, 8.97, 36.01], [-9.58, 7.43, 36.01], [-11.76, 6.66, 34.69], [-7.41, 8.21, 34.69], [-10.11, 8.99, 33.34], [-9.05, 5.91, 33.36], [-11.76, 4.37, 33.36], [-0.9, 5.91, 33.37], [-7.38, 8.23, 32.12], [-11.8, 6.71, 32.1], [-10.12, 4.38, 30.65], [-0.44, 4.33, 30.72], [-11.74, 9.02, 30.75], [-9.56, 7.44, 30.81], [-11.7, 6.62, 29.47], [-7.31, 8.28, 29.53], [-1.35, 7.53, 41.12], [-4.76, 7.33, 41.12], [-3.06, 2.81, 41.03], [-0.89, 1.26, 41.03], [-3.1, 0.45, 40.03], [-11.72, 2.09, 40.03], [-1.45, 2.78, 38.55], [-0.33, 9.0, 38.55], [-3.06, 7.43, 38.66], [-5.23, 8.97, 38.65], [-11.75, 2.04, 37.37], [-3.06, 0.5, 37.38], [-1.44, 7.43, 36.01], [-4.69, 7.44, 36.01], [-3.07, 2.81, 36.01], [-0.89, 1.27, 36.01], [-3.06, 0.5, 34.69], [-11.76, 2.04, 34.69], [-1.45, 2.79, 33.38], [-0.35, 8.97, 33.37], [-3.08, 7.42, 33.36], [-5.23, 8.98, 33.34], [-11.76, 2.05, 32.07], [-3.02, 0.45, 32.12], [-1.28, 7.59, 30.54], [-4.76, 7.29, 30.51], [-3.08, 2.76, 30.9], [-0.9, 1.29, 30.76], [-3.17, 0.32, 29.53], [-11.74, 2.13, 29.39], [-5.69, 1.37, 41.12], [-9.11, 1.16, 41.12], [-7.4, 5.89, 41.03], [-5.23, 4.34, 41.03], [-7.44, 3.53, 40.03], [-3.03, 5.17, 40.03], [-5.79, 5.86, 38.55], [-4.67, 2.84, 38.55], [-7.4, 1.27, 38.66], [-9.58, 2.8, 38.65], [-3.06, 5.12, 37.37], [-7.41, 3.58, 37.38], [-5.78, 1.27, 36.01], [-9.04, 1.28, 36.01], [-7.41, 5.89, 36.01], [-5.24, 4.35, 36.01], [-7.41, 3.58, 34.69], [-3.07, 5.12, 34.69], [-5.77, 5.93, 33.37], [-4.72, 2.79, 33.38], [-7.4, 1.28, 33.37], [-9.58, 2.81, 33.35], [-3.06, 5.13, 32.12], [-7.41, 3.57, 32.11], [-5.69, 1.43, 30.5], [-9.06, 1.14, 30.54], [-7.42, 5.91, 30.91], [-5.23, 4.35, 30.85], [-7.43, 3.63, 29.51], [-3.02, 5.06, 29.54]], "largest_force_eV_per_A": 0.035}, "notes_on_the_results": {"warnings": ["The Fermi level has reached r²SCAN's own conduction band, whose carriers hold it back, so the barriers are less sure. The edges are read just behind the relaxed atoms.", "A negative barrier's size isn't reliable, since the edges were corrected after the charge had settled, and the k-mesh misses the band's extremum. It means that there is little or no barrier, and that the other is about the gap.", "The joined cell has rearranged, moving an atom of Hg in HgCdTe₂ by 1.6 Å, and another search could end elsewhere.", "The crystals have begun to react or mix, and the values include that. These atoms have lost at least half of their shortest bonds to their own crystal, and are bonded to the other: 1 Hg of HgCdTe₂ (from Te to Rh)."]}, "run_times": ["structure search with the learned potential PET-MAD and D3 (170 atoms): 630 s on 16 vCPUs (AMD EPYC).", "r²SCAN+rVV10 potentials and edges of a bulk crystal in our DFT code (4 atoms): 4 s on 16 vCPUs (AMD EPYC).", "HSE06 band edges of a bulk crystal in our DFT code (4 atoms): 8 s on 16 vCPUs (AMD EPYC).", "r²SCAN+rVV10 relaxation of a slab in our DFT code, 7 runs (80 to 170 atoms): 103 to 1,484 s each on 16 vCPUs (Intel Xeon).", "r²SCAN+rVV10 single point of a slab in our DFT code, 3 runs (170 atoms): 465 to 600 s each on 60 vCPUs (AMD EPYC, Intel Xeon).", "r²SCAN+rVV10 single point of a slab in our DFT code, 4 runs (80 to 90 atoms): 179 to 305 s each on 16 vCPUs (Intel Xeon)."]}